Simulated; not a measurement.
{"series": "Adsorption of B2H6 on H-ended Si", "what_changes": "the face", "about": "These values are gathered from the members' own records, and the series may have further members that aren't given here. A pair of members is compared in the methods that have both. The methods disagree on it if two put it in opposite orders, each by more than any stated margin, and it's otherwise too close to tell if one is within that margin. Signs are counted likewise. A percentage is null where the mean size is within the margin. Agreement between methods doesn't show that they're right.", "quantities": [{"quantity": "adsorption energy, in eV", "methods_and_checks": ["Plane-wave PAW DFT, with one adsorbate in a periodic slab's cell. A learned potential proposed the poses, r²SCAN+rVV10 relaxed the best, and the other functionals took its lowest structure, which they relaxed again on metals and left as it was elsewhere, so another form may be lower in them. Each value is for the lowest structure found in which the adsorbate stays whole, counted from the clean slab and the free adsorbate, and is negative for binding. A member that reacted in every start, or in effect in its lowest structure, is missing. Reactions weren't searched for and no barrier was calculated, so a member with no remark on a lower product may be only metastable too. Members can also differ in their cell, as each one's coverage shows, and unlike surfaces in their slab's thickness and in how fully they're ended."], "members": [{"member": "Si(100)-(2×1), with one H on each dimer atom", "note": "0.8 per nm²; no bond to the surface; its class is unchecked against measurements", "r²SCAN+rVV10": -0.18, "rev-vdW-DF2": -0.2, "RPBE-D3": -0.19, "HSE06-D3": -0.26, "ωB97M-V": -0.26}, {"member": "Si(110), with one H on each top Si atom", "note": "0.8 per nm²; no bond to the surface; its class is unchecked against measurements", "r²SCAN+rVV10": -0.18, "rev-vdW-DF2": -0.2, "RPBE-D3": -0.19, "HSE06-D3": -0.23, "ωB97M-V": -0.23}, {"member": "Si(111), with one H on each top Si atom", "note": "0.9 per nm²; no bond to the surface; its class is unchecked against measurements", "r²SCAN+rVV10": -0.15, "rev-vdW-DF2": -0.18, "RPBE-D3": -0.18, "HSE06-D3": -0.23, "ωB97M-V": -0.21}], "agreement": {"margin": 0.05, "all methods": {"on_each_member's_sign": {"agree": 3, "disagree": 0}, "on_each_pair's_order": {"agree": 0, "disagree": 0, "too_close_to_tell": 3}}, "rev-vdW-DF2 against r²SCAN+rVV10": {"on_each_member's_sign": {"agree": 3, "disagree": 0}, "on_each_pair's_order": {"agree": 0, "disagree": 0, "too_close_to_tell": 3}, "mean_difference": -0.0233, "mean_absolute_difference_as_percent_of_the_mean_size": 13.7, "mean_absolute_difference_in_changes_between_members_as_percent_of_their_mean_size": null}, "RPBE-D3 against r²SCAN+rVV10": {"on_each_member's_sign": {"agree": 3, "disagree": 0}, "on_each_pair's_order": {"agree": 0, "disagree": 0, "too_close_to_tell": 3}, "mean_difference": -0.0167, "mean_absolute_difference_as_percent_of_the_mean_size": 9.8, "mean_absolute_difference_in_changes_between_members_as_percent_of_their_mean_size": null}, "HSE06-D3 against r²SCAN+rVV10": {"on_each_member's_sign": {"agree": 3, "disagree": 0}, "on_each_pair's_order": {"agree": 0, "disagree": 0, "too_close_to_tell": 3}, "mean_difference": -0.07, "mean_absolute_difference_as_percent_of_the_mean_size": 41.2, "mean_absolute_difference_in_changes_between_members_as_percent_of_their_mean_size": null}, "ωB97M-V against r²SCAN+rVV10": {"on_each_member's_sign": {"agree": 3, "disagree": 0}, "on_each_pair's_order": {"agree": 0, "disagree": 0, "too_close_to_tell": 3}, "mean_difference": -0.0633, "mean_absolute_difference_as_percent_of_the_mean_size": 37.3, "mean_absolute_difference_in_changes_between_members_as_percent_of_their_mean_size": null}}}]}